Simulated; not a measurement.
{"formula": "CsBr4", "space_group": "P2_1/c", "property": "effective masses", "method": {"name": "r²SCAN+rVV10 without spin–orbit coupling or phonons, as the bare bands' conductivity masses, averaged over each edge's carriers at 300 K", "program": "The DFT code and BoltzTraP2 26.3.1"}, "notes": ["A carrier's mass is the harmonic mean over directions.", "The distance to the next band is the least at one k-point, among the states within 0.1 eV of the edge.", "A density-of-states mass gives the effective density of states at 300 K, and can lie under the conductivity mass where a band isn't parabolic.", "Values are capped at 50 mₑ. A heavier mass is only rough, and the interpolation's noise can make it far too light.", "Coordinates of k are in the reciprocal axes of the conventional cell.", "The remaining notes are on the crystal's structure and ground state.", "The gap of a halide in r²SCAN+rVV10 is typically 25 to 35% too narrow, by our tests."], "caution": "Some of these results are doubtful; see the notes after them.", "values": {"electron_mass_mₑ": 23, "electron_masses_by_direction_mₑ": {"along b": 11, "at 13° from a": 28, "at 13° from the normal to the ab plane": "over 50"}, "electron_density_of_states_mass_mₑ": 19, "effective_density_of_conduction_states_at_300_K_per_cm3": 2.1e+21, "conduction_bottom_at": "near k = (0, 0.41, 0)", "distance_to_the_next_conduction_band_eV": 0.0, "hole_mass_mₑ": 6.7, "hole_masses_by_direction_mₑ": {"along b": 5.2, "at 11° from c": 7.3, "at 11° from the normal to the bc plane": 8.1}, "hole_density_of_states_mass_mₑ": 9.1, "effective_density_of_valence_states_at_300_K_per_cm3": 6.9e+20, "valence_top_at": "near k = (0, 0.41, 0)", "distance_to_the_next_valence_band_eV": 0.0}, "structure": {"cell": {"a": 9.317, "b": 8.063, "c": 10.503, "beta": 114.1}, "sites": [["Cs", "4e", 0.2218, 0.1335, 0.3089], ["Br", "4e", 0.0505, 0.6376, 0.9961], ["Br", "4e", 0.1772, 0.5332, 0.4599], ["Br", "4e", 0.3772, 0.7064, 0.3922], ["Br", "4e", 0.4502, 0.1123, 0.6782]], "relaxed_in": "r²SCAN+rVV10", "starting_structure": "a guess, made by putting other elements into another crystal's structure, and relaxing or resizing it with learned potentials"}, "ground_state": {"method": "r²SCAN+rVV10", "program": "dft", "energy_above_hull_meV_per_atom": 0, "magnetic_order": "none"}, "notes_on_the_results": {"notes": ["Electrons, whose edge lies at a point near k = (0, 0.41, 0): 11.3 mₑ along b, 28.1 at 13° from a and 180 at 13° from the normal to the ab plane, with a harmonic mean of 23.1. Their density-of-states mass, with all bands and valleys, is 19.4 mₑ. At the edge's own wavevector, the next band lies 0.02 eV higher. Among the states within 0.1 eV of the edge, that vertical distance falls to zero.", "A check of the slopes at some points suggests that the interpolation makes the electrons about 7% too light."], "on_the_method": {"known_error": "We have no test on bands as narrow as its electrons' and holes', whose masses depend strongly on the functional, and whose real carriers often hop as small polarons."}}, "run_times": {"this_property": ["r²SCAN+rVV10 single point with band energies, 6 runs (20 atoms, 16 k-points): from 10 s (bands at 26 k-points) to 1.8 min (bands at 260 k-points) on 16 vCPUs (Intel Xeon), summing to 4.9 min.", "r²SCAN+rVV10 single point with band energies (20 atoms, 16 k-points, bands at 2 k-points): 13 s on 4 vCPUs (Intel Xeon).", "BoltzTraP2, band interpolation and Boltzmann transport (20 atoms, 16 bands, 485 irreducible k-points): 14 s on 4 vCPUs (AMD EPYC).", "Together these used 80 vCPU-minutes."]}}